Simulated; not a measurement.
{"formula": "Sr2MgIn", "space_group": "Cmcm", "property": "Bader charges", "method": {"name": "r²SCAN, with Bader's analysis of the density", "program": "our DFT code", "known_error": "In our tests on over 100 crystals, our DFT code's and VASP's mean charges of an element differed by 0.01 e in the median, and by about 0.3 e at most, in perchlorates, where our DFT code's match a calculation with all the electrons."}, "notes": ["A Bader charge is not an oxidation state: in a salt it's usually smaller, and in an alloy it also counts how the atoms share the space.", "Our own script averages the atoms' charges, and gives any maximum of the density on a bond between two like atoms of a non-metal or metalloid to those atoms.", "Electrons between the atoms, as in an electride, count as an atom's unless the density has a maximum there."], "caution": "The crystal's structure or ground state is in some doubt; see the notes after the results.", "structure": {"cell": {"a": 10.342, "b": 8.603, "c": 6.258}, "sites": [["Sr", "8g", 0.1788, 0.3553, 0.25], ["Mg", "4a", 0, 0, 0], ["In", "4c", 0, 0.7066, 0.25]], "relaxed_in": "r²SCAN", "starting_structure": "a guess, made by putting other elements into another crystal's structure, and relaxing or resizing it with learned potentials"}, "values": {"mean_charges_e": {"Sr": 1.21, "Mg": 0.45, "In": -2.86}, "mean_basin_volumes_Å3": {"Sr": 25.0, "Mg": 24.7, "In": 64.6}}, "ground_state": {"method": "r²SCAN", "program": "our DFT code", "energy_above_hull_meV_per_atom": 0, "magnetic_order": "ferromagnetic", "kind_of_order_is_decided_in_this_method": false}, "notes_on_the_results": {"notes": ["The remaining notes are on the crystal's structure and ground state.", "Learned potentials relaxed some other structures of this formula and put them higher, and DFT didn't calculate them, so one may still be lower.", "DFT often gives a metal weak moments that the real one lacks, so this one's may not be real."]}, "run_times": {"this_property": ["Our DFT code, r²SCAN single point with Bader charges, 2 runs (8 atoms, 336 k-points, spin-polarised): 35 to 45 s each on 16 vCPUs (AMD EPYC)."]}}